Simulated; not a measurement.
{"formula": "Ba3Y2OsO9", "space_group": "P-3m1", "property": "lattice thermal conductivity", "of": {"temperature_K": 300}, "method": {"name": "harmonic phonons by finite displacements in r²SCAN", "program": "Our DFT code for the forces and phonopy 4.13 for the interpolation, with our own scripts for the force constants and sums", "known_error": "In our tests of r²SCAN, 11 of 136 crystals with a measured structure had an imaginary mode, and in 7 crystals whose lowest mode was at 20i to 73i cm⁻¹, VASP's lay within 9 cm⁻¹ of it."}, "notes": ["The electrons are smeared by 0.15 eV, which weakens any anomaly that comes from the Fermi surface.", "The k-points can move a metal's low modes far: in our tests a denser mesh raised one by half in one metal, and made a large imaginary one real in another.", "The spectrum is that of this magnetic state, and weak moments that the real metal lacks could hide an instability.", "The values leave out spin–orbit coupling.", "The remaining notes are on the crystal's structure and ground state.", "Without a U, r²SCAN can turn an insulating oxide or halide with moments into a metal.", "The magnetic orders were compared without spin–orbit coupling, which is strong on Os, and can change which is lowest.", "r²SCAN can give a metal moments that are too large, or that the real one lacks, and can choose the wrong order."], "caution": "Some of these results are doubtful; see the notes after them.", "structure": {"cell": {"a": 6.025, "c": 7.345}, "sites": [["Ba", "1a", 0, 0, 0], ["Ba", "2d", "1/3", "2/3", 0.3153], ["Y", "2d", "1/3", "2/3", 0.8276], ["Os", "1b", 0, 0, 0.5], ["O", "3e", 0.5, 0, 0], ["O", "6i", 0.1516, 0.8484, 0.6489]], "relaxed_in": "r²SCAN", "starting_structure": "a guess, made by putting other elements into another crystal's structure, and relaxing or resizing it with learned potentials"}, "values": {"conductivity_W_per_m_K": null}, "ground_state": {"method": "r²SCAN", "program": "our DFT code", "energy_above_hull_meV_per_atom": 6, "magnetic_order": "ferromagnetic", "kind_of_order_is_decided_in_this_method": false}, "notes_on_the_results": {"notes": ["No conductivity was calculated, since the Boltzmann equation needs every phonon to be real.", "The imaginary modes weren't calculated again with more k-points, although too few can make one where the bands are steep.", "There are imaginary modes at 3 of the 4 wavevectors that were calculated. The lowest calculated mode is 107i cm⁻¹ at A. It has 100% of its kinetic energy on O, and moves the atoms mostly perpendicular to c. O moves furthest. So in r²SCAN the crystal would distort at 0 K, but that functional can invent such a mode in a magnetic metal. In our test it gave a stable ferromagnet (hcp Co) a mode of about 250i cm⁻¹ in two codes, where PBEsol has a real one at 266 cm⁻¹.", "The remaining notes are on the crystal's structure and ground state.", "The magnetic order is undecided, since the lowest states are too close to rank with confidence.", "The Os ions lie on a symmetry axis and, by a rough count from the net moment, may have their d level partly filled. Uniform strains that split it led to no clearly lower state, but no run started from a Jahn–Teller distortion that alternates from ion to ion. So r²SCAN could have missed a gap that needs such a distortion, or an order of the orbitals or charges.", "The ground state's Fermi level lies about 0.5 eV above a gap of about 0.5 eV, with 2 electrons between them for every 15 atoms, and about 0.2 eV below a gap of about 0.5 eV, with 1 hole between them for every 15 atoms.", "Spin–orbit coupling takes the ground state's density of states at the Fermi level from 0.38 to 0.25 per eV per atom."]}, "run_times": {"this_property": ["Our DFT code, r²SCAN single point (15 atoms, 144 k-points, spin-polarised): 49 s on 4 vCPUs (Intel Xeon).", "Our DFT code, r²SCAN single point, 56 runs (spin-polarised): from 24 s (15 atoms, 144 k-points) to 1.8 min (30 atoms, 72 k-points) on 16 vCPUs (Intel Xeon), summing to 62 min.", "phonopy, phonon spectrum and thermal properties from given force constants (15 atoms): 2 s on 4 vCPUs (AMD EPYC).", "phonopy, phonon density of states from given force constants (15 atoms): 1 s on 4 vCPUs (AMD EPYC).", "Together these used 16 vCPU-hours."]}}